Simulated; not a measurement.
{"formula": "La2Cr2Si2N", "space_group": "C2/m", "property": "magnetocrystalline anisotropy and orbital moments", "method": {"name": "r²SCAN with spin–orbit coupling, in the projected form, by second variation, summed by tetrahedra", "program": "dft", "known_error": "On 20 ferromagnetic metals in our tests, given their measured structures and orders, it had the measured easy direction for 16 and the anisotropy constant within a factor of two for 10, but another order can reverse its sign. r²SCAN has no unique form for spins that can tilt. On 60 random magnets with small cells, in the DFT code but with smearing, older PAW data and coarser k-meshes, the spin–orbit part in its multicollinear form, which we trust less, differed from the projected form's by a median of 21%, and had the other sign for 6. In the projected form, second variation came within 10% of self-consistent runs for 56 of the 58 of those that had both."}, "notes": ["These values belong to the calculated collinear order, which may well not be the real one, and another order would have others.", "The anisotropy is for 0 K, and includes the dipolar energy. We haven't tested the orbital moments against measurements.", "The remaining notes are on the crystal's structure and ground state.", "r²SCAN can give a metal moments that are too large, or that the real one lacks, and can choose the wrong order."], "caution": "The crystal's structure or ground state is in some doubt; see the notes after the results.", "values": {"anisotropy_constant_MJ_per_m3": 0.17, "anisotropy_energy_meV_per_magnetic_atom": 0.067, "easy_axis": "[−0.05 0 1]", "direction_is_clear_of_the_k_point_error": true, "orbital_moments_μB": {"spins along [−0.05 0 1]": {"Cr": -0.023}, "spins along b": {"Cr": -0.025}}}, "structure": {"cell": {"a": 11.324, "b": 3.976, "c": 7.393, "beta": 128.48}, "sites": [["La", "4i", 0.4319, 0, 0.7133], ["Cr", "4i", 0.2021, 0, 0.0799], ["Si", "4i", 0.137, 0, 0.681], ["N", "2a", 0, 0, 0]], "relaxed_in": "r²SCAN", "starting_structure": "a guess, made by putting other elements into a known structure and scaling its cell"}, "ground_state": {"method": "r²SCAN", "program": "dft", "energy_above_hull_meV_per_atom": 34, "magnetic_order": "antiferromagnetic"}, "notes_on_the_results": {"notes": ["In the calculated order, spins are opposed in all of the Cr–Cr pairs at 2.85 Å and in all at 3.95 Å. The real crystal's pattern can be another.", "Spin–orbit coupling is added to the collinear state by second variation. In r²SCAN the spin moments within atomic spheres are Cr ±2.40, Si ±0.05 μB.", "The easiest direction is [−0.05 0 1]. Spins along b cost 0.067 meV per magnetic atom more, and along [0.99 0 1], the hardest, 0.069. The barrier between the first two is K = 0.165 MJ/m³, to within about 0.032 from the k-points and how they are summed.", "In meV per magnetic atom, the energy along b less that along [−0.05 0 1] is made of +0.078 from spin–orbit coupling in second variation with smearing, +0.002 from removing the smearing and −0.013 from the dipolar fields between the atoms (without a sample's shape). Half the change in each element's spin–orbit energy is La +0.043, Cr +0.030, Si +0.001, N +0.003. That splits what two elements cause together equally between them, and would add up to the first part if second order were exact.", "Orbital moments are means over a site's atoms, projected on orthogonalised (Löwdin) atomic orbitals, in second variation, and positive where parallel to the atom's spin.", "The dipolar part is summed over the spin density of the run without spin–orbit coupling. It leaves out each atom's field on itself, taking an atom to be all the points that lie nearest to it. With touching spheres as the atoms, it would be −0.012 meV per magnetic atom, in place of −0.013.", "In its projected form, r²SCAN sees the spin density only along the direction that is being tested, so a tilt of the spins away from that direction has no exchange field.", "The finest k-mesh has 8,100 points. The directions' energies are summed on it by tetrahedra, which have no smearing but converge more slowly with the k-mesh. The density, the spin and orbital moments and the elements' shares have a Gaussian smearing of 0.1 eV. The PAW data and the cutoff, of 561 eV, are the defaults of the DFT code.", "The remaining notes are on the crystal's structure and ground state.", "The crystal's relaxation moved far from the starting structure."]}, "run_times": {"this_property": ["r²SCAN single point (7 atoms, 300 k-points, spin-polarised): 54 s on 4 vCPUs (Intel Xeon).", "NumPy and SciPy, dipolar sum over the spin density: 4 s on 4 vCPUs (Intel Xeon).", "r²SCAN single point with force-theorem magnetic anisotropy, continued from the converged state, 2 runs (7 atoms, 300 k-points, spin-polarised): 7.5 min (2,400-point k-mesh for the non-self-consistent bands) and 19 min (8,100-point k-mesh for the non-self-consistent bands) on 4 vCPUs (Intel Xeon).", "Together these used 1.9 vCPU-hours."]}}